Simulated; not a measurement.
{"material": "amorphous Si₅₈Al₄₂ oxide", "family": "silicate, aluminate and oxynitride glasses", "design": {"Al": 42, "Mg": 0, "Sr": 0, "La": 0, "Y": 0, "Sc": 0, "Ta": 0, "Ti": 0, "nitrogen": 0}, "nominal_atomic_percent": {"Si": 20.79, "Al": 15.05, "O": 64.16}, "method": "One small cell of this glass, which a learned potential quenched from the melt. r²SCAN in the DFT code relaxed the atoms without spin, in a cell whose volume the potential had set, and HSE06 was run on the result. A gap lies between a cell's highest filled and lowest empty levels at Γ, so tail and defect states count. The formation energy is from the elements' crystals and O₂ and N₂ molecules, with no correction. The quench is many orders of magnitude faster than any real melt's, and the glass has no hydrogen or pores, so a deposited film may be denser or lighter. This composition may crystallise or unmix when it is really melted.", "check_against_measurements": "None of these values has been checked against measurements.", "atoms_in_the_cell": {"Al": 12, "O": 50, "Si": 16}, "shows_crystalline_order": false, "formation_energy_ev_per_atom": -2.984, "r2scan_gap_ev": 4.441, "hse06_gap_ev": 5.542, "relaxation": {"converged": true, "steps": 5, "energy_change_ev": -0.063, "largest_force_left_ev_per_angstrom": 0.024}, "structure_from_the_learned_potential": {"cubic_cell_side_angstrom": 10.273, "positions_angstrom": {"Al": [[1.385, 7.762, 2.769], [4.884, 0.775, 5.296], [4.105, 3.21, 3.608], [9.236, 1.855, 6.191], [0.615, 3.944, 6.923], [2.496, 5.308, 8.486], [5.617, 2.019, 8.578], [2.71, 10.237, 0.64], [1.677, 1.855, 4.71], [4.303, 7.022, 7.156], [5.791, 9.694, 0.472], [2.52, 9.67, 5.075]], "O": [[7.084, 6.604, 2.689], [5.392, 8.158, 7.81], [2.427, 9.463, 9.388], [8.062, 5.938, 5.129], [5.46, 2.033, 4.048], [4.469, 7.028, 5.444], [7.275, 2.25, 8.166], [2.475, 8.078, 4.106], [5.463, 5.399, 1.019], [3.186, 4.834, 9.979], [7.593, 2.198, 2.368], [9.84, 6.055, 0.362], [0.249, 8.614, 8.246], [0.482, 2.658, 5.603], [4.727, 2.573, 7.146], [5.971, 7.962, 0.612], [5.969, 0.159, 6.468], [9.644, 2.808, 7.711], [3.131, 1.14, 5.377], [2.634, 7.095, 8.077], [0.142, 5.366, 6.035], [10.1, 8.469, 3.188], [0.701, 4.964, 8.583], [6.825, 4.207, 3.701], [9.358, 7.94, 6.066], [7.977, 2.158, 5.04], [4.367, 9.495, 4.465], [2.322, 9.181, 6.7], [7.845, 9.15, 7.933], [4.323, 10.204, 1.176], [0.878, 3.85, 1.422], [3.946, 4.058, 5.073], [1.608, 9.368, 1.819], [7.322, 10.262, 1.049], [5.204, 3.064, 9.914], [1.36, 6.175, 2.257], [2.378, 3.904, 7.222], [8.497, 4.259, 9.512], [4.587, 7.239, 2.768], [1.151, 0.26, 4.131], [9.598, 0.238, 6.557], [8.9, 1.839, 10.255], [3.773, 3.606, 1.822], [2.35, 2.665, 3.331], [5.743, 0.203, 9.021], [9.68, 0.739, 2.169], [4.316, 5.281, 7.497], [2.136, 1.628, 0.811], [9.221, 5.076, 2.801], [8.78, 6.206, 7.884]], "Si": [[1.889, 8.642, 8.141], [3.948, 3.901, 6.661], [2.158, 2.931, 1.688], [7.063, 2.607, 3.819], [4.14, 7.876, 4.158], [7.841, 5.496, 3.58], [0.351, 9.921, 2.802], [9.319, 9.089, 7.218], [8.548, 2.752, 8.968], [6.259, 9.498, 7.746], [9.172, 6.347, 6.261], [9.512, 5.467, 9.15], [4.499, 4.267, 0.411], [8.325, 1.162, 1.353], [5.798, 6.841, 1.715], [0.142, 5.295, 1.714]]}}, "structure_relaxed_by_dft": {"cubic_cell_side_angstrom": 10.273, "positions_angstrom": {"Al": [[1.367, 7.756, 2.788], [4.906, 0.743, 5.262], [4.106, 3.191, 3.607], [9.233, 1.841, 6.191], [0.614, 3.943, 6.926], [2.49, 5.318, 8.485], [5.628, 2.021, 8.592], [2.711, 10.241, 0.648], [1.685, 1.851, 4.713], [4.314, 7.026, 7.153], [5.779, 9.707, 0.483], [2.532, 9.662, 5.068]], "O": [[7.072, 6.628, 2.691], [5.39, 8.174, 7.8], [2.461, 9.448, 9.393], [8.045, 5.942, 5.126], [5.477, 2.021, 4.02], [4.491, 7.008, 5.436], [7.284, 2.254, 8.175], [2.472, 8.052, 4.125], [5.46, 5.404, 1.017], [3.175, 4.819, 9.982], [7.619, 2.228, 2.344], [9.842, 6.069, 0.357], [0.254, 8.631, 8.246], [0.478, 2.65, 5.596], [4.723, 2.592, 7.18], [5.95, 7.969, 0.604], [5.997, 0.167, 6.446], [9.644, 2.798, 7.709], [3.156, 1.145, 5.355], [2.635, 7.099, 8.059], [0.123, 5.348, 6.016], [10.094, 8.458, 3.225], [0.693, 4.976, 8.574], [6.808, 4.217, 3.688], [9.35, 7.924, 6.074], [7.985, 2.17, 5.027], [4.356, 9.474, 4.466], [2.339, 9.206, 6.7], [7.847, 9.161, 7.935], [4.32, 10.229, 1.192], [0.853, 3.854, 1.429], [3.954, 4.048, 5.073], [1.6, 9.361, 1.832], [7.309, 10.271, 1.073], [5.215, 3.052, 9.944], [1.361, 6.176, 2.247], [2.38, 3.922, 7.215], [8.524, 4.239, 9.544], [4.571, 7.252, 2.749], [1.154, 0.255, 4.134], [9.597, 0.219, 6.535], [8.912, 1.805, 10.246], [3.77, 3.614, 1.831], [2.345, 2.66, 3.324], [5.736, 0.202, 9.021], [9.673, 0.728, 2.186], [4.323, 5.283, 7.514], [2.13, 1.641, 0.806], [9.209, 5.107, 2.802], [8.768, 6.188, 7.887]], "Si": [[1.892, 8.654, 8.14], [3.955, 3.91, 6.676], [2.15, 2.939, 1.684], [7.082, 2.621, 3.802], [4.137, 7.858, 4.161], [7.825, 5.514, 3.578], [0.341, 9.905, 2.812], [9.315, 9.078, 7.219], [8.56, 2.738, 8.974], [6.264, 9.509, 7.741], [9.16, 6.332, 6.263], [9.505, 5.465, 9.154], [4.501, 4.266, 0.411], [8.33, 1.157, 1.346], [5.792, 6.85, 1.704], [0.13, 5.31, 1.709]]}}, "run_times": ["a learned potential's quench at 7 K/ps in LAMMPS, 4 melts to a run, 4 runs (399 atoms): 2,667 to 3,971 s each on 4 vCPUs (AMD EPYC).", "a learned potential's quench of 6 small cells in LAMMPS (81 atoms): 175 s on 4 vCPUs (AMD EPYC).", "r²SCAN relaxation, 6 runs (78 to 81 atoms): 19 to 34 s each on 16 vCPUs (AMD EPYC, Intel Xeon).", "r²SCAN single point, 6 runs (78 to 81 atoms): 5 to 8 s each on 16 vCPUs (AMD EPYC, Intel Xeon).", "HSE06 single point, 6 runs (78 to 81 atoms): 11 to 25 s each on 16 vCPUs (AMD EPYC, Intel Xeon)."]}